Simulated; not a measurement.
{"title": "Diffusion of Ag through IrO₂, as an interstitial", "series": ["Ag in conducting borides, oxides and phosphides, between the sites", "Guests in IrO₂, between the sites"], "method": "Plane-wave PAW DFT in our DFT code, in a neutral periodic cell of the ideal crystal, of fixed size, at 0 K, with no zero-point energy or spin–orbit coupling. The learned potential PET-MAD-S 1.6 proposed starting structures, and gives none of the values. r²SCAN relaxed them with quicker settings: a 2×2×2 k-mesh, a smearing of 0.2 eV, coarser grids, larger cores for a host's late metals, and plane waves that fade out around 390 eV. r²SCAN's energies are single points at those structures, on a 5×5×5 mesh (interpolated from a coarser one) with that cutoff at 570 eV and a search for lower electronic and magnetic states, and are extrapolated from a smearing of 0.1 eV to none. PBEsol, RPBE and optB86b-vdW gave single points on the coarse mesh, with spin only where r²SCAN has moments and with those structures stretched to each one's own lattice, and take r²SCAN's correction for the mesh. HSE06 did likewise at r²SCAN's lattice, for r²SCAN's lowest form and highest saddle alone, though a hybrid on so coarse a mesh is unreliable in a conductor.", "search": "The potential found 8 forms and tried 29 paths between them. r²SCAN then made 9 relaxations, screened the saddles that could matter by single points, and made 4 climbing-image elastic bands, from bent starts. No saddle's vibrations were calculated. The search lets the guest push out a host atom that stays near, but adds no other defect to the ideal crystal. This is diffusion through the perfect lattice, while in a real film grain boundaries are often much faster.", "definitions": "The migration barrier is the highest saddle of the lowest path found on which the guest can travel without end, over the defect's lowest form. The highest saddle over the guest's own element is the solution energy plus the barrier. The guest comes from face-centred cubic Ag. A relaxation volume is by how much the defect would swell the crystal at a fixed shape (which the bulk modulus also assumes), and directions are on the conventional cell's three axes.", "known_errors": "Interstitials' barriers in compounds haven't been checked against measurements. In tests, a final mesh 1.6 times as dense moved 9 barriers by 0.01 eV on average (0.4% of their size, and 0.03 eV at most), and 21 vacancies' formation energies by 0.03 eV on average (1.4% of their size, and 0.13 eV at most). Cells of twice the size moved 14 barriers by 0.09 eV on average (3.0% of their size, and 0.39 eV at most), and 12 vacancies' formation energies by 0.07 eV on average (2.3% of their size, and 0.29 eV at most). VASP in our DFT code's place moved 7 barriers by 0.01 eV on average (0.3% of their size, and 0.02 eV at most), and 4 vacancies' formation energies by 0.01 eV on average (0.3% of their size, and 0.02 eV at most). The search can miss a lower path or form. Of 53 routes that a test searched again, twice as hard and with other potentials, 4 ended with a saddle or a resting form over 0.1 eV lower, and 2 with one that much higher, by up to 23% of the barrier. ", "doubts": ["Some of these results are doubtful; see the notes after them."], "host": {"name": "IrO₂", "structure": "rutile", "space_group": "P4_2/mnm (136)", "r²SCAN lattice constants, Å": [4.488, 4.488, 3.161], "r²SCAN bulk modulus, GPa": 305, "supercell": "144 sites, at least 12.69 Å from their images", "formation energy, eV per atom": {"r²SCAN": -0.95, "PBEsol": -0.88, "RPBE": -0.61, "optB86b-vdW": -0.95}, "r²SCAN mean Bader charges, e": {"Ir": 1.86, "O": -0.93}, "r²SCAN chemical potentials, in eV from the pure elements'": {"Ir-rich": {"Ir": 0.0, "O": -1.43}, "O-rich": {"Ir": -2.86, "O": 0.0}}}, "values": {"migration barrier, eV": {"r²SCAN": 0.05, "PBEsol": 0.04, "RPBE": 0.05, "optB86b-vdW": 0.05, "HSE06": 0.03}, "solution energy, eV": {"r²SCAN": 5.77, "PBEsol": 5.86, "RPBE": 5.79, "optB86b-vdW": 5.68}, "highest saddle over the guest's own element, eV": {"r²SCAN": 5.82, "PBEsol": 5.9, "RPBE": 5.84, "optB86b-vdW": 5.73}, "directions": "That barrier is for travel along [0 0 1] or any equivalent.", "migration barrier in all three dimensions, eV": {"r²SCAN": 2.59, "PBEsol": 2.52, "RPBE": 2.22, "optB86b-vdW": 2.48}, "agreement": "r²SCAN, PBEsol, RPBE and optB86b-vdW put the migration barrier from 0.04 to 0.05 eV, a spread of 20% of r²SCAN's value."}, "rates": {"about": "Each is log₁₀ of a rate in s⁻¹, as ν exp(−E/kT) with that functional's energy. ν is 1 THz, the frequency in a sine-shaped well of the limiting hop's r²SCAN height, length and mass. That leaves out the entropy and the number of equivalent hops, which can add two or more decades, and an error of 0.1 eV is 0.75 decades at 400 °C. Where the barrier is under a few kT, this law doesn't hold.", "one interstitial's passages over the highest saddle": {"100 °C": {"r²SCAN": 11.3, "PBEsol": 11.4, "RPBE": 11.3, "optB86b-vdW": 11.4}, "400 °C": {"r²SCAN": 11.6, "PBEsol": 11.7, "RPBE": 11.6, "optB86b-vdW": 11.7}, "800 °C": {"r²SCAN": 11.8, "PBEsol": 11.8, "RPBE": 11.8, "optB86b-vdW": 11.8}}}, "the lowest form, in r²SCAN": {"form": "The guest lies off the sites, 1.81 Å from the nearest.", "guest's nearest atoms' distances, Å": {"O": [2.16, 2.16, 2.16, 2.16], "Ir": [2.53, 2.53, 2.53, 2.53]}, "guest's Bader charge, e": 0.71, "guest's Bader volume, Å³": 12.1, "guest's moment, μB": 0.0, "relaxation volume, Å³": 13.0, "atoms around the guest (x y z from it, Å)": "O -1.12 -1.65 -0.84; O 1.12 1.65 -0.84; O -1.65 1.12 0.84; O 1.65 -1.12 0.84; Ir 2.39 -0.02 -0.81; Ir -2.39 0.02 -0.81; Ir 0.02 2.39 0.82; Ir -0.02 -2.39 0.82; O 1.40 -0.88 -2.36; O -1.40 0.88 -2.36; O 0.88 1.40 2.36; O -0.88 -1.40 2.36; Ir 0.02 2.29 -2.38; Ir -0.02 -2.29 -2.38; Ir 2.29 -0.02 2.38; Ir -2.29 0.02 2.38; O -0.83 3.18 -0.79; O 0.83 -3.18 -0.79; O 3.18 0.83 0.80; O -3.18 -0.83 0.80"}, "the highest saddle, in r²SCAN": {"on a hop in which": "the guest moves 1.57 Å", "guest's nearest atoms' distances, Å": {"O": [2.09, 2.09, 2.35, 2.35, 2.48, 2.48], "Ir": [2.45, 2.45]}, "guest's Bader charge, e": 0.72, "guest's Bader volume, Å³": 12.0, "guest's moment, μB": 0.0, "relaxation volume, Å³": 12.8, "atoms around the guest (x y z from it, Å)": "O 1.21 -1.69 0.17; O -1.21 1.69 0.17; O -1.56 -0.99 -1.46; O 1.56 0.99 -1.46; Ir 2.45 0.03 0.16; Ir -2.45 -0.02 0.16; O -1.50 -0.93 1.74; O 1.50 0.94 1.74; Ir 0.03 -2.32 -1.45; Ir -0.03 2.32 -1.45; Ir 0.03 -2.30 1.75; Ir -0.03 2.30 1.75; O -0.82 -3.15 0.15; O 0.82 3.15 0.15; O 0.87 -1.38 -3.00; O -0.87 1.39 -3.00"}, "path": {"about": "Energies here are r²SCAN's with the quicker settings, over form A, which is the lowest with the final ones. These hops can be repeated without end, and each round advances the guest by 1.58 Å along [0 0 1] on average.", "forms": {"A": {"energy, eV": 0.0, "form": "The guest lies off the sites, 1.81 Å from the nearest."}}, "hops": [{"from": "A", "to": "A", "in which": "the guest moves 1.57 Å", "top, eV": 0.06}]}, "notes_on_the_results": {"doubts": ["The final run for another saddle fell 0.31 eV into another electronic or magnetic state, and the atoms weren't relaxed again."]}, "run_times": ["r²SCAN relaxation of the perfect supercell, in our DFT code (144 atoms): 59 s on 16 vCPUs (AMD EPYC).", "r²SCAN single points at the full cutoff, on the fine mesh with a search for lower electronic states, and on the coarse mesh, in our DFT code, 6 runs (144 to 145 atoms): 539 to 2,485 s each on 32 vCPUs (AMD EPYC, AMD EPYC 9755, Intel Xeon).", "single points in PBEsol, RPBE, optB86b-vdW, in our DFT code, 2 runs (144 to 145 atoms): 159 to 3,081 s each on 8 vCPUs (AMD EPYC).", "relaxations of a reference crystal or molecule in each functional, in our DFT code, 8 runs (1 to 6 atoms): 8 to 46 s each on 8 vCPUs (AMD EPYC, Intel Xeon).", "a search for forms and paths with the learned potential PET-MAD-S 1.6, which only proposes structures (145 atoms): 685 s on 8 vCPUs (AMD EPYC).", "a stretch of the search for the lowest path, which is many r²SCAN relaxations and elastic bands, in our DFT code (145 atoms): 1,736 s on 16 vCPUs (AMD EPYC).", "single points in HSE06, in our DFT code (145 atoms): 3,860 s on 32 vCPUs (AMD EPYC 9755)."]}